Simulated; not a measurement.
{"property": "how strain changes a point defect's energies", "host": "θ-Al2O3", "formula": "Al2O3", "defect": "Mg on a site of Al", "symbol": "Mg_Al", "method": "Plane-wave PAW DFT, in a supercell of 190 sites with one k-point away from Γ, Gaussian smearing of 0.01 eV and no symmetry, at 0 K and without vibrations, dispersion or spin–orbit coupling. Each charge starts from its own lowest site, structure and spin, which a search of many sites, rebonded shapes and random moves had found in r²SCAN and HSE06, without strain and with an older build. HSE06 relaxed the atoms to 0.005 eV/Å without strain, and to 0.01 at each strain of the series. DD-r²SCAN, r²SCAN and HSEsol each moved the atoms again, without strain. Each method has its own lattice and elastic constants, and its cutoff's middle is 510 eV in HSE06, 570 eV in DD-r²SCAN, 570 eV in r²SCAN and 570 eV in HSEsol. DD-r²SCAN is a dielectric-dependent global hybrid on r²SCAN, whose 33.2% of exact exchange is the inverse of r²SCAN's optical permittivity. Each relaxed cell was searched for lower electronic states, with an open shell's net spin held. A strained one starts from the unstrained structure and magnetic order, so another form may come lower under strain. Dipoles come from the stress less the perfect supercell's, averaged over the defect's own symmetry. Charged formation energies have Kumagai and Oba's correction, with r²SCAN's static permittivity and its slope in the strain. Their dipoles take the band edge's own slope, in place of the program's estimated offset.", "known_error": "Against measurements, and as a share of their mean size, HSE06 missed the volumes of 12 dopants in Si, Ge, GaAs and diamond by 20% on average, the pressure shifts of 16 levels in Si, Ge, GaAs and InP by 19%, and the traceless dipoles of 6 defects in Si and diamond by 26%, with every clear sign right. Most of those levels' shifts are largely the band's own. No other host was checked, and so no oxide or nitride.", "definitions": "Strain and stress are positive in tension. The conventional cell's a lies along x and its b in the plane of x and y, and tensors are listed as xx, yy, zz, yz, xz and xy. The elastic dipole is minus the formation energy's slope in the strain, with the atoms' chemical potentials fixed. The relaxation volume is that energy's slope in the pressure, where 1 Å³ is 6.24 meV/GPa. It's the crystal's change of volume at a fixed number of sites. An atom's listed neighbours are only its nearest, and may leave out bonds that are over about a tenth longer. A charged defect's values depend on where its electrons go, and have the Fermi level tied to the valence band's top unless they name the conduction band. Where a strain splits either edge, dipoles and slopes take its mean, while the series takes the highest valence state and the lowest conduction one. Under biaxial strain the crystal is a film on the named plane with a free face, and under uniaxial stress a bar along the named direction with free sides, both by linear elasticity. The values hold only for the printed form and its copies under the host's symmetry. Any form on an unlike site or along an unlike bond wasn't strained, though it can lie close in energy and have slopes of the other sign.", "notes": ["All the methods share a supercell and k-point that needn't have the host's symmetry. Where an unpaired electron has nearly equal orbitals to choose from, that can pick one or turn the dipole.", "r²SCAN has no value for the charge +1, since its spin was shared out differently.", "r²SCAN has no value for the charge 0, since its spin was shared out differently."], "host_crystal": {"space_group": "C2/m", "a_b_c_Å": {"HSE06": [11.802, 2.908, 5.615], "DD-r²SCAN": [11.706, 2.886, 5.578], "r²SCAN": [11.809, 2.91, 5.621], "HSEsol": [11.719, 2.894, 5.59]}, "β_in_HSE06_degrees": 104.1, "volume_per_atom_Å3": {"HSE06": 9.35, "DD-r²SCAN": 9.14, "r²SCAN": 9.37, "HSEsol": 9.19}, "bulk_modulus_GPa": {"HSE06": 203, "DD-r²SCAN": 219, "r²SCAN": 203, "HSEsol": 208}, "elastic_constants_in_HSE06_GPa": {"C11": 295, "C12": 123, "C13": 148, "C15": -30, "C22": 427, "C23": 72, "C25": 16, "C33": 443, "C35": 16, "C44": 81, "C46": 23, "C55": 112, "C66": 132}, "band_gap_eV": {"HSE06": 6.6, "DD-r²SCAN": 8.9, "r²SCAN": 5.57, "HSEsol": 6.65}, "gap_under_pressure_meV_per_GPa": {"HSE06": 45.4, "DD-r²SCAN": 45.2, "r²SCAN": 44.9, "HSEsol": 44.7}, "dipole_to_add_per_unit_charge_for_the_conduction_band_in_HSE06_eV": [8.7, 9.1, 10.5, 0.0, -1.7, 0.0]}, "states": [{"charge": 1, "net_spin_μB": 2, "structure_in_HSE06": {"point_group_within_0.04_Å": "m", "in_words": "One Mg has 6 O at 1.94 to 2.11 Å, and lies 0.15 Å from a site of Al, which in the perfect crystal has 6 neighbours at a mean 1.92 Å. The largest moments, in μB, are 0.75 on O and 0.75 on O.", "nearest_atoms_Å": ["Mg 0.00 0.00 0.00", "O 1.86 0.00 0.55", "O -1.94 0.00 -0.51", "O 0.10 -1.58 -1.27", "O 0.10 1.58 -1.27", "O -0.33 -1.58 1.36", "O -0.33 1.58 1.36"]}, "Bader_charges_and_volumes_in_HSE06": "Mg +1.75 e and 4.3 Å³; the perfect host's Al +2.58 e and 3.3 Å³; the perfect host's O -1.72 e and 13.4 Å³", "elastic_dipole_eV": {"HSE06": [7.3, 11.0, 10.5, 0.0, 3.8, 0.0], "DD-r²SCAN": [8.3, 11.9, 11.4, 0.0, 4.0, 0.0], "HSEsol": [6.9, 10.7, 9.9, 0.0, 4.0, 0.0]}, "relaxation_volume_Å3": {"HSE06": 7.4, "DD-r²SCAN": 7.6, "HSEsol": 6.9}, "relaxation_volume_with_the_Fermi_level_at_the_conduction_band_Å3": {"HSE06": 14.7, "DD-r²SCAN": 14.8, "HSEsol": 14.1}, "slopes_of_the_formation_energy": {"meV_per_%_of_biaxial_strain": {"(0 0 1)": {"HSE06": -137, "DD-r²SCAN": -152, "HSEsol": -132}}, "meV_per_%_of_strain_under_uniaxial_stress": {"[1 0 0]": {"HSE06": -27, "DD-r²SCAN": -32, "HSEsol": -26}}}}, {"charge": 0, "net_spin_μB": 1, "structure_in_HSE06": {"point_group_within_0.04_Å": "1", "in_words": "One Mg has 6 O at 1.96 to 2.12 Å, and lies on a site of Al, which in the perfect crystal has 6 neighbours at a mean 1.92 Å. The largest moments, in μB, are 0.74 on O.", "nearest_atoms_Å": ["Mg 0.00 0.00 0.00", "O 1.90 0.08 0.44", "O -0.39 -1.51 1.24", "O -1.93 0.09 -0.62", "O 0.12 -1.51 -1.37", "O 0.12 1.63 -1.34", "O -0.31 1.66 1.28"]}, "Bader_charges_and_volumes_in_HSE06": "Mg +1.75 e and 4.3 Å³", "elastic_dipole_eV": {"HSE06": [6.5, 9.3, 7.7, -0.3, 2.0, 0.2], "DD-r²SCAN": [7.1, 9.9, 8.3, -0.4, 2.1, 0.2], "HSEsol": [6.2, 9.1, 7.4, -0.3, 2.0, 0.2]}, "relaxation_volume_Å3": {"HSE06": 6.1, "DD-r²SCAN": 6.1, "HSEsol": 5.7}, "slopes_of_the_formation_energy": {"meV_per_%_of_biaxial_strain": {"(0 0 1)": {"HSE06": -123, "DD-r²SCAN": -133, "HSEsol": -118}}, "meV_per_%_of_strain_under_uniaxial_stress": {"[1 0 0]": {"HSE06": -25, "DD-r²SCAN": -29, "HSEsol": -24}}}}, {"charge": -1, "net_spin_μB": 0, "structure_in_HSE06": {"point_group_within_0.1_Å": "m", "in_words": "One Mg has 6 O at 1.97 to 2.13 Å, and lies on a site of Al, which in the perfect crystal has 6 neighbours at a mean 1.92 Å.", "nearest_atoms_Å": ["Mg 0.00 0.00 0.00", "O 1.94 0.00 0.34", "O -0.39 -1.58 1.17", "O -0.39 1.58 1.17", "O -1.92 0.00 -0.73", "O 0.14 -1.56 -1.43", "O 0.14 1.56 -1.43"]}, "Bader_charges_and_volumes_in_HSE06": "Mg +1.75 e and 4.4 Å³", "elastic_dipole_eV": {"HSE06": [6.0, 8.4, 6.1, 0.0, 0.0, 0.0], "DD-r²SCAN": [6.0, 8.7, 6.4, 0.0, 0.0, 0.0], "r²SCAN": [6.0, 8.3, 5.9, 0.0, 0.1, 0.0], "HSEsol": [5.8, 8.3, 6.0, 0.0, -0.1, 0.0]}, "relaxation_volume_Å3": {"HSE06": 5.3, "DD-r²SCAN": 5.1, "r²SCAN": 5.3, "HSEsol": 5.1}, "relaxation_volume_with_the_Fermi_level_at_the_conduction_band_Å3": {"HSE06": -1.9, "DD-r²SCAN": -2.2, "r²SCAN": -1.9, "HSEsol": -2.1}, "slopes_of_the_formation_energy": {"meV_per_%_of_biaxial_strain": {"(0 0 1)": {"HSE06": -114, "DD-r²SCAN": -114, "r²SCAN": -114, "HSEsol": -108}}, "meV_per_%_of_strain_under_uniaxial_stress": {"[1 0 0]": {"HSE06": -20, "DD-r²SCAN": -19, "r²SCAN": -22, "HSEsol": -18}}}}], "levels": [{"transition": "(+1/0)", "above_the_valence_band_eV": {"HSE06": 0.18, "DD-r²SCAN": 1.33, "HSEsol": 0.11}, "growth_of_its_distance_from_the_valence_band_meV_per_GPa": {"HSE06": -8, "DD-r²SCAN": -9, "HSEsol": -7}, "growth_of_its_distance_from_the_conduction_band_meV_per_GPa": {"HSE06": 54, "DD-r²SCAN": 54, "HSEsol": 52}}, {"transition": "(0/-1)", "above_the_valence_band_eV": {"HSE06": 0.57, "DD-r²SCAN": 1.72, "HSEsol": 0.51}, "growth_of_its_distance_from_the_valence_band_meV_per_GPa": {"HSE06": -5, "DD-r²SCAN": -6, "HSEsol": -4}, "growth_of_its_distance_from_the_conduction_band_meV_per_GPa": {"HSE06": 50, "DD-r²SCAN": 52, "HSEsol": 49}}], "agreement_of_the_methods": "Each of the defect's volumes and slopes has 3 to 4 methods. Of the 15 that aren't close to zero, they agree on every sign, and their range is a median 11% of the largest size. They agree on the order of the charges' volumes.", "series_in_HSE06": {"hydrostatic_pressure": {"volume_change_%": [-1.5, 0.0, 1.5], "pressure_GPa": [3.14, 0.0, -2.96], "band_gap_eV": [6.74, 6.601, 6.464], "charge_+1": {"change_in_formation_energy_meV": [138, 0, -140], "the_same_at_the_conduction_band_meV": [277, 0, -277], "mean_distance_from_Mg_to_its_6_nearest_O_Å": [2.025, 2.038, 2.05]}, "charge_0": {"change_in_formation_energy_meV": [115, 0, -117], "mean_distance_from_Mg_to_its_6_nearest_O_Å": [2.029, 2.041, 2.054]}, "charge_-1": {"change_in_formation_energy_meV": [101, 0, -102], "mean_distance_from_Mg_to_its_6_nearest_O_Å": [2.036, 2.048, 2.061]}, "(+1/0)_above_the_valence_band_eV": [0.161, 0.184, 0.207], "(0/-1)_above_the_valence_band_eV": [0.561, 0.575, 0.59]}, "biaxial_strain_on_(0 0 1)": {"strain_%": [-2.0, -1.0, 0.0, 1.0, 2.0], "stress_GPa": [-8.42, -4.26, 0.0, 4.25, 8.42], "volume_change_per_unit_strain": 1.5, "band_gap_eV": [6.832, 6.719, 6.601, 6.475, 6.341], "rise_of_the_valence_top_beyond_its_mean_slope_meV": [-4, 0, 0, 0, -1], "charge_+1": {"change_in_formation_energy_meV": [263, 134, 0, -138, -281], "the_same_at_the_conduction_band_meV": [495, 252, 0, -263, -540], "mean_distance_from_Mg_to_its_6_nearest_O_Å": [2.012, 2.025, 2.038, 2.051, 2.065]}, "charge_0": {"change_in_formation_energy_meV": [241, 122, 0, -125, -255], "mean_distance_from_Mg_to_its_6_nearest_O_Å": [2.015, 2.028, 2.041, 2.055, 2.069]}, "charge_-1": {"change_in_formation_energy_meV": [218, 110, 0, -116, -236], "mean_distance_from_Mg_to_its_6_nearest_O_Å": [2.022, 2.035, 2.048, 2.062, 2.077]}, "(+1/0)_above_the_valence_band_eV": [0.161, 0.172, 0.184, 0.196, 0.21], "(0/-1)_above_the_valence_band_eV": [0.552, 0.564, 0.575, 0.584, 0.593]}, "uniaxial_stress_along_[1 0 0]": {"strain_%": [-1.0, 0.0, 1.0], "stress_GPa": [-2.06, 0.0, 2.1], "volume_change_per_unit_strain": 0.44, "band_gap_eV": [6.627, 6.601, 6.574], "charge_+1": {"change_in_formation_energy_meV": [26, 0, -26], "the_same_at_the_conduction_band_meV": [52, 0, -53], "mean_distance_from_Mg_to_its_6_nearest_O_Å": [2.036, 2.038, 2.04]}, "charge_0": {"change_in_formation_energy_meV": [25, 0, -25], "mean_distance_from_Mg_to_its_6_nearest_O_Å": [2.039, 2.041, 2.044]}, "charge_-1": {"change_in_formation_energy_meV": [19, 0, -20], "mean_distance_from_Mg_to_its_6_nearest_O_Å": [2.046, 2.048, 2.051]}, "(+1/0)_above_the_valence_band_eV": [0.184, 0.184, 0.185], "(0/-1)_above_the_valence_band_eV": [0.569, 0.575, 0.58]}}, "run_times": ["HSE06 relaxation and search for lower states of the perfect supercell, in the DFT code (190 atoms): 25 s on one H200.", "HSE06 relaxation and search for lower states, in the DFT code, 3 runs (190 atoms): 32 to 37 s each on one H200.", "HSE06 relaxations and searches for lower states under strain of the perfect supercell, in the DFT code, 3 runs (190 atoms): 43 to 73 s each on one H200.", "HSE06 relaxations and searches for lower states under strain, in the DFT code, 3 runs (190 atoms): 162 to 201 s each on one H200.", "DD-r²SCAN relaxation and search for lower states of the perfect supercell, in the DFT code (190 atoms): 34 s on one H200.", "DD-r²SCAN relaxation and search for lower states, in the DFT code, 3 runs (190 atoms): 35 to 69 s each on one H200.", "r²SCAN relaxation and search for lower states of the perfect supercell, in the DFT code (190 atoms): 121 s on 8 vCPUs (AMD EPYC).", "r²SCAN relaxation and search for lower states, in the DFT code, 3 runs (190 atoms): 452 to 1,272 s each on 8 vCPUs (Intel Xeon).", "HSEsol relaxation and search for lower states of the perfect supercell, in the DFT code (190 atoms): 33 s on one H200.", "HSEsol relaxation and search for lower states, in the DFT code, 3 runs (190 atoms): 38 to 57 s each on one H200."]}